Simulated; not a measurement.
{"series": "Paramagnetic pairs with vanadium (V, which isn't a vacancy) on a site of Si in 4H-SiC, at the charge +3", "what_changes": "its partner (a small v is a vacancy)", "about": "These values are gathered from the members' own records, and the series may have further members that aren't given here. A pair of members is compared in the methods that have both. The methods disagree on it if two put it in opposite orders, each by more than any stated margin, and it's otherwise too close to tell if one is within that margin. Signs are counted likewise. A percentage is null where the mean size is within the margin. Agreement between methods doesn't show that they're right.", "quantities": [{"quantity": "the principal hyperfine coupling of ¹³C, for the shell and along the axis where it's largest in HSE06, in MHz", "methods_and_checks": ["These are calculated by DFT in VASP, in HSE06, a dielectric-dependent PBE0, r²SCAN and PBEsol, all at HSE06's static structure, with no spin–orbit coupling. Even in the hybrids, a small isotropic part can be off by tens of per cent or more for that reason, as each record's tests on radicals show. Each cell has one k-point. For the same spin density a coupling goes as 1/S. Against measured couplings, HSE06's median error in size was 7% for nuclei other than transition-metal guests' own, which passed our check, and 39% for those, which missed it: d³ and d⁵ ions were too small, and the d⁷ and d⁸ ions of Co, Ni and Cu too large."], "members": [{"member": "Cl_C, S = 1/2", "note": "on the quasi-cubic site of C and the quasi-cubic site of Si", "HSE06": -22.7, "DD-PBE0": -18.5, "r²SCAN": -22.5, "PBEsol": -14.3}, {"member": "F_C, S = 1/2", "note": "on the quasi-cubic site of C and the quasi-cubic site of Si", "HSE06": -20.8, "DD-PBE0": -17.2, "r²SCAN": -20.1, "PBEsol": -13.5}], "agreement": {"margin": 1.0, "all methods": {"on_each_member's_sign": {"agree": 2, "disagree": 0}, "on_each_pair's_order": {"agree": 0, "disagree": 0, "too_close_to_tell": 1}}, "DD-PBE0 against HSE06": {"on_each_member's_sign": {"agree": 2, "disagree": 0}, "on_each_pair's_order": {"agree": 1, "disagree": 0}, "mean_difference": 3.9, "mean_absolute_difference_as_percent_of_the_mean_size": 17.9, "mean_absolute_difference_in_changes_between_members_as_percent_of_their_mean_size": 31.6}, "r²SCAN against HSE06": {"on_each_member's_sign": {"agree": 2, "disagree": 0}, "on_each_pair's_order": {"agree": 1, "disagree": 0}, "mean_difference": 0.45, "mean_absolute_difference_as_percent_of_the_mean_size": 2.1, "mean_absolute_difference_in_changes_between_members_as_percent_of_their_mean_size": 26.3}, "PBEsol against HSE06": {"on_each_member's_sign": {"agree": 2, "disagree": 0}, "on_each_pair's_order": {"agree": 0, "disagree": 0, "too_close_to_tell": 1}, "mean_difference": 7.85, "mean_absolute_difference_as_percent_of_the_mean_size": 36.1, "mean_absolute_difference_in_changes_between_members_as_percent_of_their_mean_size": 57.9}}}, {"quantity": "the principal hyperfine coupling of ²⁹Si, for the shell and along the axis where it's largest in HSE06, in MHz", "methods_and_checks": ["These are calculated by DFT in VASP, in HSE06, a dielectric-dependent PBE0, r²SCAN and PBEsol, all at HSE06's static structure, with no spin–orbit coupling. Even in the hybrids, a small isotropic part can be off by tens of per cent or more for that reason, as each record's tests on radicals show. Each cell has one k-point. For the same spin density a coupling goes as 1/S. Against measured couplings, HSE06's median error in size was 7% for nuclei other than transition-metal guests' own, which passed our check, and 39% for those, which missed it: d³ and d⁵ ions were too small, and the d⁷ and d⁸ ions of Co, Ni and Cu too large."], "members": [{"member": "Cl_C, S = 1/2", "note": "on the quasi-cubic site of C and the quasi-cubic site of Si", "HSE06": -27.7, "DD-PBE0": -29.1, "r²SCAN": -27.6, "PBEsol": -33.1}, {"member": "F_C, S = 1/2", "note": "on the quasi-cubic site of C and the quasi-cubic site of Si", "HSE06": -35.4, "DD-PBE0": -36.5, "r²SCAN": -33.8, "PBEsol": -36.8}], "agreement": {"margin": 1.0, "all methods": {"on_each_member's_sign": {"agree": 2, "disagree": 0}, "on_each_pair's_order": {"agree": 1, "disagree": 0}}, "DD-PBE0 against HSE06": {"on_each_member's_sign": {"agree": 2, "disagree": 0}, "on_each_pair's_order": {"agree": 1, "disagree": 0}, "mean_difference": -1.25, "mean_absolute_difference_as_percent_of_the_mean_size": 4.0, "mean_absolute_difference_in_changes_between_members_as_percent_of_their_mean_size": 3.9}, "r²SCAN against HSE06": {"on_each_member's_sign": {"agree": 2, "disagree": 0}, "on_each_pair's_order": {"agree": 1, "disagree": 0}, "mean_difference": 0.85, "mean_absolute_difference_as_percent_of_the_mean_size": 2.7, "mean_absolute_difference_in_changes_between_members_as_percent_of_their_mean_size": 19.5}, "PBEsol against HSE06": {"on_each_member's_sign": {"agree": 2, "disagree": 0}, "on_each_pair's_order": {"agree": 1, "disagree": 0}, "mean_difference": -3.4, "mean_absolute_difference_as_percent_of_the_mean_size": 10.8, "mean_absolute_difference_in_changes_between_members_as_percent_of_their_mean_size": 51.9}}}]}